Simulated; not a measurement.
{"formula": "Sr3ZnRu2O9", "space_group": "P2_1/c", "property": "magnetic ground state among collinear orders", "method": {"name": "r²SCAN", "program": "dft", "known_error": "On insulators without a U in our tests, it told rightly whether a magnet has a net moment or is an antiferromagnet in 124 of 135, missed measured ordered moments by 0.4 μB on average, and gave an order to 9 of 22 that really have none. Its competing phases and elements may have used any of our builds. Put on one zero, their energies agreed within 0.13 meV per atom in nine of ten, but about one magnetic run in fifty ended in another state."}, "notes": ["The moments are spins alone, and a site's is that within a sphere whose radius is about 0.4 of its atom's shortest bond. That holds only a third to three quarters of a 4d or 5d ion's spin.", "A label such as Ru1 counts that element's sites, in the structure's order."], "caution": "Some of these results are doubtful; see the notes after them.", "structure": {"cell": {"a": 13.69, "b": 5.555, "c": 9.647, "beta": 90.31}, "sites": [["Sr", "4e", 0.0817, 0.0141, 0.6658], ["Sr", "4e", 0.2494, 0.5136, 0.5005], ["Sr", "4e", 0.4201, 0.0167, 0.3327], ["Zn", "2a", 0, 0, 0], ["Zn", "2b", 0.5, 0, 0], ["Ru", "4e", 0.1653, 0.4996, 0.8334], ["Ru", "4e", 0.3347, 0.5011, 0.1669], ["O", "4e", 0.0712, 0.003, 0.1878], ["O", "4e", 0.0898, 0.7227, 0.937], ["O", "4e", 0.1026, 0.238, 0.9234], ["O", "4e", 0.2339, 0.7285, 0.2385], ["O", "4e", 0.2481, 0.2298, 0.2253], ["O", "4e", 0.2675, 0.5039, 0.982], ["O", "4e", 0.3966, 0.0037, 0.8436], ["O", "4e", 0.4136, 0.7355, 0.61], ["O", "4e", 0.4275, 0.2213, 0.5958]], "relaxed_in": "r²SCAN", "starting_structure": "a guess, made by putting other elements into another crystal's structure, and relaxing or resizing it with learned potentials"}, "values": {"magnetic_order": "antiferromagnetic", "kind_of_order_is_decided_in_this_method": true, "net_moment_μB_per_formula_unit": 0.0, "site_moments_μB": {"Ru1": [1.43, -1.43], "Ru2": [1.43, -1.43], "O1": [0.15, -0.15], "O2": [0.16, -0.16], "O3": [0.16, -0.16], "O7": [0.16, -0.16], "O8": [0.15, -0.15], "O9": [0.15, -0.15]}, "list_of_orders": [{"order": "the ground state's order (spins opposed in all of the Ru1–Ru2 pairs at 3.98 Å, all of the Ru2–Ru2 pairs at 5.52 Å, all of the Ru1–Ru1 pairs at 5.54 Å, 1/5 of the Ru2–Ru2 pairs at 5.57 Å and none of the Ru1–Ru1 pairs at 5.57 Å)", "energy_meV_per_magnetic_atom": -90}, {"order": "spins opposed in all of the Ru1–Ru2 pairs at 3.98 Å, none of the Ru2–Ru2 pairs at 5.52 Å, all of the Ru1–Ru1 pairs at 5.54 Å, none of the Ru2–Ru2 pairs at 5.57 Å and none of the Ru1–Ru1 pairs at 5.57 Å", "energy_meV_per_magnetic_atom": -82}, {"order": "spins opposed in all of the Ru1–Ru2 pairs at 3.98 Å, all of the Ru2–Ru2 pairs at 5.52 Å, none of the Ru1–Ru1 pairs at 5.54 Å, 1/5 of the Ru2–Ru2 pairs at 5.57 Å and none of the Ru1–Ru1 pairs at 5.57 Å", "energy_meV_per_magnetic_atom": -82}, {"order": "parallel spins", "energy_meV_per_magnetic_atom": 0}]}, "ground_state": {"method": "r²SCAN", "program": "dft", "energy_above_hull_meV_per_atom": 0}, "notes_on_the_results": {"notes": ["By their coarse meshes of k-points, the list's energies can be several meV off.", "Spins are opposed in all of the Ru1–Ru2 pairs at 3.96 Å and in all of the Ru2–Ru2 pairs at 5.54 Å. The spins form alternating (100) layers, 2.3 to 4.5 Å apart. The pairs that O bridges at over 140° are Ru–O–Ru at 3.96 Å (163 to 165°), all opposed.", "This is the lowest state found from 55 collinear starts. The list's distances and energies, per Ru, are from rougher runs with fewer k-points, on the structure relaxed from parallel spins. With the two compared states relaxed and with the full k-points, this state lies 103 meV per Ru below parallel spins. The list leaves out further states, from −77 up.", "Without a U, the gap in r²SCAN of a compound with moments on an open d shell can be several times too narrow.", "The ground state leaves out spin–orbit coupling, which is strong on Ru, and can change or remove the moments, and with them the order and any gap."]}}